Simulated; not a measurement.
{"material": "P6₃mc InN(10-10) on F-43m BAs(111)B", "family": "junctions of semiconductors and insulators", "design": {"substrate": "BAs", "film": "InN", "fit": 1}, "method": "One abrupt interface between two stoichiometric slabs in vacuum, at 0 K, with the film strained to the substrate. Each crystal was relaxed beforehand in r²SCAN+rVV10 in VASP. The learned potential PET-MAD ranked its faces and endings, and with D3 chose the arrangement, and but for a ferromagnet set the film's thinning and inner displacements and each slab's far face, which DFT holds as they are. r²SCAN+rVV10 in our DFT code (PAW, 480 eV, dipole correction) relaxed up to 6 Å on each side of the interface, and the same atoms of each slab alone, for up to three pairs of endings. The values are those of the pair with the highest work of separation less what its two cuts cost in the potential. Band edges are those of the unstrained bulk crystals in HSE06, plus any spin–orbit shift from r²SCAN in VASP, lined up by the atoms' potentials in each slab's middle, and followed to the interface along any field there.", "check_against_measurements": {"summary": "The valence offsets were compared with published measurements on 103 pairs, whatever face was measured, and the conduction offsets on 40, many of them derived from measured gaps. They were 0.91 and 0.93 eV off (root mean square). Half of the valence offsets were within 0.38 eV, but 19 missed by over 1 eV, and the worst by 3.9 eV. Sorted afterwards, those with a face that is said to be made neutral by a partly filled plane, or with a warning of a field, did no better than predicting no change, and those with a gap of over 6 eV were about 1.2 eV off. The work and the dipole are unchecked. About a fifth of the library was added after this comparison: most of its magnets, ordered alloys and semimetals, every crystal of over 24 atoms, and those with Pr, Nd or a noble gas.", "properties": {"valence offset": {"bar": "missed, with a mean error in a change of 0.92 eV, against a bar of 0.35 and 1.76 for predicting no change", "least_change_taken_as_resolved": "0.95 eV"}, "conduction offset": {"bar": "missed, with a mean error in a change of 0.70 eV, against a bar of 0.35 and 1.42 for predicting no change", "least_change_taken_as_resolved": "0.95 eV"}}}, "known_limit": "Where a line on other endings gives only their values, their warnings weren't printed. Such an ending may have a field, charge in its bands, next to no gap or rearranged atoms, as about half of those in a test of junctions did. Our DFT code often warns that a k-mesh, which is shifted off Γ, lacks the crystal's symmetry. For 107 bulk crystals with that warning, the HSE06 gaps were within 0.1 eV of VASP's. Its effect on the slabs is untested.", "warnings": ["Nothing tests whether the two crystals would react, or whether this interface could be grown. Other faces, endings or oxygen contents can give very different values."], "caution": "Some of these results are doubtful; see the notes after them.", "substrate": {"formula": "BAs", "space_group": "F-43m", "lattice_lengths_A": [4.78, 4.78, 4.78], "face": "(111)B", "cells_in_the_ending": 4, "outer_planes_before_relaxing": "B, As₄ at 2.1 Å, B₄ at 2.8 Å", "hse06_gap_eV": 1.75, "spin_orbit_coupling_included": true, "bare_ionisation_energy_eV": 5.32, "bare_electron_affinity_eV": 3.56}, "film": {"formula": "InN", "space_group": "P6_3mc", "lattice_lengths_A": [3.54, 3.54, 5.723], "face": "(10-10)", "cells_in_the_ending": 1, "outer_planes_before_relaxing": "InN, InN at 1.0 Å", "hse06_gap_eV": 0.68, "spin_orbit_coupling_included": true, "bare_ionisation_energy_eV": 5.99, "bare_electron_affinity_eV": 5.31}, "fit": "2 cells of InN(10-10) on 4 of BAs(111)B, with [1-213] along [10-1], in 39.6 Å² and 128 atoms; the film is strained by +2.3% and −4.5% in the plane and +1.3% along its normal", "values": {"valence_offset_eV": -1.36, "conduction_offset_eV": -2.43, "work_of_separation_J_per_m2": 2.98, "shortest_distance_across_A": 1.47, "interface_dipole_eV": -0.69, "alignment": "a broken gap (type III), with the lower conduction edge in InN and the higher valence edge in BAs"}, "standard_errors": {"valence_offset_eV": 0.2, "conduction_offset_eV": 0.2}, "definitions": {"valence_offset_eV": "The film's valence edge less the substrate's.", "conduction_offset_eV": "The film's conduction edge less the substrate's.", "work_of_separation_J_per_m2": "The energy to part the interface into two relaxed slabs, with the film still strained.", "shortest_distance_across_A": "The shortest distance between an atom of the substrate and one of the film.", "interface_dipole_eV": "How far joining raises the film's levels against the substrate's, from where a common vacuum level puts them.", "standard_errors": "Rough allowances for tied endings, a field in a slab or charge in r²SCAN's bands. They aren't statistical, and leave out the method's own error."}, "search": ["the learned potential PET-MAD, with D3's dispersion, relaxed 32 placings of 2 pairs of endings, and has a work of separation of 2.92 J/m² for this one", "BAs(111)B is made neutral by a partly filled outer plane, and ends, before relaxing and in 4 cells of its face, in B, As₄ at 2.1 Å, B₄ at 2.8 Å", "InN ends, before relaxing and in one cell of its face, in InN, InN at 1.0 Å"], "other_endings": ["in the same DFT with BAs ending in As₃, B₄ at 0.7 Å, As₄ at 2.8 Å, which ranks 1.73 J/m² behind: valence offset −0.58 eV, conduction offset −1.65 eV, dipole −0.58 eV and work of separation 1.23 J/m²"], "bonding": "shortest distance across 1.47 Å (N–B, the film's atom first); contacts within 1.17 times their covalent radii and 0.7 Å of both atoms' shortest: N–B 5.1 per nm² at 1.47 Å, In–As 5.1 per nm² at 2.63 Å", "structure": {"cell_A": [[6.761, 0.0, 0.0], [-3.38, 5.855, 0.0], [0.0, 0.0, 60.48]], "symbols": "B B B As As As As B B B B As As As As B B B B As As As As B B B B As As As As B B B B As As As As B B B B As As As As B B B B As As As As B B B B As As As As B In N In N In N In N In N In N In N In N In N In N In N In N In N In N In N In N In N In N In N In N In N In N In N In N In N In N In N In N In N In N In N In N", "substrate_atoms": 64, "positions_from_the_learned_potential_A": [[0.07, 3.87, 7.76], [1.69, 1.06, 7.76], [3.32, 3.87, 7.76], [3.5, 1.89, 7.9], [1.69, 5.02, 7.9], [-0.11, 1.89, 7.91], [-1.69, 4.88, 7.96], [1.69, 4.89, 10.05], [3.39, 1.95, 10.05], [-1.69, 4.88, 10.11], [-0.0, 1.95, 10.05], [-1.69, 2.93, 10.76], [-0.0, 0.0, 10.76], [1.69, 2.93, 10.74], [3.39, 0.0, 10.76], [0.0, 0.0, 12.82], [-1.69, 2.93, 12.82], [3.38, -0.0, 12.82], [1.69, 2.93, 12.82], [0.0, 3.9, 13.51], [1.69, 0.98, 13.51], [3.38, 3.9, 13.51], [5.07, 0.98, 13.51], [1.69, 0.98, 15.58], [0.0, 3.9, 15.58], [5.07, 0.98, 15.58], [3.38, 3.9, 15.58], [1.69, 4.88, 16.27], [3.38, 1.95, 16.27], [-1.69, 4.88, 16.27], [0.0, 1.95, 16.27], [3.38, 1.95, 18.34], [1.69, 4.88, 18.34], [0.0, 1.95, 18.34], [-1.69, 4.88, 18.34], [0.0, 0.0, 19.03], [-1.69, 2.93, 19.03], [3.38, -0.0, 19.03], [1.69, 2.93, 19.03], [-1.69, 2.93, 21.1], [-0.0, 0.0, 21.1], [1.69, 2.93, 21.1], [3.38, -0.0, 21.1], [1.69, 0.98, 21.79], [0.0, 3.9, 21.79], [5.07, 0.98, 21.79], [3.38, 3.9, 21.79], [-0.01, 3.9, 23.86], [1.68, 0.97, 23.85], [3.38, 3.9, 23.85], [5.07, 0.97, 23.85], [3.38, 1.95, 24.51], [1.69, 4.88, 24.55], [-0.0, 1.94, 24.55], [-1.7, 4.88, 24.54], [1.72, 4.88, 26.62], [3.39, 1.93, 26.57], [-1.73, 4.89, 26.61], [0.01, 1.91, 26.62], [-1.68, 2.93, 27.25], [6.74, 0.0, 27.43], [1.7, 2.91, 27.25], [-0.0, 5.84, 27.25], [1.92, 2.79, 29.27], [0.32, 1.76, 52.38], [0.28, 5.68, 52.72], [3.88, 1.65, 51.71], [2.02, 2.73, 51.6], [6.4, 0.2, 49.52], [-0.54, 4.2, 49.62], [3.06, 0.18, 48.53], [1.17, 1.27, 48.5], [0.51, 1.65, 46.48], [0.31, 5.66, 46.49], [3.89, 1.65, 45.41], [2.0, 2.74, 45.39], [6.42, 0.19, 43.38], [-0.53, 4.2, 43.39], [3.04, 0.19, 42.3], [1.16, 1.27, 42.29], [0.51, 1.65, 40.27], [0.31, 5.66, 40.28], [3.89, 1.65, 39.2], [2.0, 2.74, 39.18], [6.42, 0.19, 37.16], [-0.53, 4.2, 37.18], [3.04, 0.19, 36.09], [1.16, 1.27, 36.08], [0.46, 1.61, 34.1], [0.29, 5.65, 34.04], [3.96, 1.61, 32.94], [2.08, 2.69, 33.21], [6.5, 0.14, 30.54], [-0.68, 4.29, 31.0], [3.1, 0.19, 29.84], [1.38, 1.63, 30.0], [2.01, 4.69, 52.38], [-1.41, 2.75, 52.72], [-1.19, 4.58, 51.71], [-3.05, 5.66, 51.6], [1.33, 3.12, 49.52], [4.53, 1.28, 49.62], [4.75, 3.11, 48.53], [2.86, 4.19, 48.5], [2.2, 4.58, 46.48], [-1.38, 2.74, 46.49], [-1.18, 4.58, 45.41], [-3.07, 5.66, 45.39], [1.35, 3.11, 43.38], [4.54, 1.27, 43.39], [4.73, 3.11, 42.3], [2.85, 4.2, 42.29], [2.2, 4.58, 40.27], [-1.38, 2.74, 40.28], [-1.18, 4.58, 39.2], [-3.07, 5.66, 39.18], [1.35, 3.11, 37.16], [4.54, 1.27, 37.18], [4.73, 3.11, 36.09], [2.85, 4.2, 36.08], [2.21, 4.64, 34.1], [-1.38, 2.76, 34.04], [-1.33, 4.66, 33.04], [-3.18, 5.73, 32.78], [1.13, 3.24, 31.47], [4.66, 1.2, 30.89], [4.76, 3.06, 29.84], [2.65, 3.82, 30.0]], "relaxed_positions_A": [[0.07, 3.87, 7.76], [1.69, 1.06, 7.76], [3.32, 3.87, 7.76], [3.5, 1.89, 7.9], [1.69, 5.02, 7.9], [-0.11, 1.89, 7.91], [-1.69, 4.88, 7.96], [1.69, 4.89, 10.05], [3.39, 1.95, 10.05], [-1.69, 4.88, 10.11], [-0.0, 1.95, 10.05], [-1.69, 2.93, 10.76], [-0.0, 0.0, 10.76], [1.69, 2.93, 10.74], [3.39, 0.0, 10.76], [0.0, 0.0, 12.82], [-1.69, 2.93, 12.82], [3.38, 0.0, 12.82], [1.69, 2.93, 12.82], [0.0, 3.9, 13.51], [1.69, 0.98, 13.51], [3.38, 3.9, 13.51], [5.07, 0.98, 13.51], [1.69, 0.98, 15.58], [0.0, 3.9, 15.58], [5.07, 0.98, 15.58], [3.38, 3.9, 15.58], [1.69, 4.88, 16.27], [3.38, 1.95, 16.27], [-1.69, 4.88, 16.27], [0.0, 1.95, 16.27], [3.38, 1.95, 18.34], [1.69, 4.88, 18.34], [0.0, 1.95, 18.34], [-1.69, 4.88, 18.34], [0.0, 0.0, 19.03], [-1.69, 2.93, 19.03], [3.38, 0.0, 19.03], [1.69, 2.93, 19.03], [-1.69, 2.93, 21.1], [0.0, 0.0, 21.1], [1.69, 2.93, 21.1], [3.38, 0.0, 21.1], [1.69, 0.98, 21.79], [0.0, 3.9, 21.79], [5.07, 0.98, 21.79], [3.38, 3.9, 21.79], [-0.01, 3.91, 23.86], [1.68, 0.98, 23.85], [3.38, 3.9, 23.85], [5.07, 0.97, 23.85], [3.38, 1.95, 24.52], [1.69, 4.88, 24.55], [-0.01, 1.95, 24.54], [-1.7, 4.89, 24.55], [1.71, 4.89, 26.62], [3.39, 1.94, 26.58], [-1.74, 4.9, 26.62], [0.0, 1.92, 26.62], [-1.68, 2.94, 27.27], [6.73, 0.01, 27.42], [1.69, 2.92, 27.24], [-0.01, 5.84, 27.27], [1.95, 2.78, 29.28], [0.33, 1.76, 52.41], [0.29, 5.68, 52.75], [3.89, 1.65, 51.74], [2.03, 2.73, 51.63], [6.41, 0.2, 49.55], [-0.53, 4.2, 49.64], [3.07, 0.18, 48.56], [1.18, 1.26, 48.53], [0.52, 1.65, 46.51], [0.32, 5.66, 46.52], [3.9, 1.65, 45.44], [2.01, 2.74, 45.42], [6.43, 0.18, 43.41], [-0.52, 4.2, 43.42], [3.05, 0.18, 42.33], [1.17, 1.27, 42.32], [0.52, 1.65, 40.3], [0.32, 5.66, 40.31], [3.9, 1.65, 39.23], [2.01, 2.74, 39.21], [6.43, 0.18, 37.19], [-0.52, 4.2, 37.21], [3.05, 0.18, 36.12], [1.17, 1.27, 36.11], [0.48, 1.6, 34.11], [0.31, 5.65, 34.08], [3.97, 1.6, 32.96], [2.1, 2.68, 33.25], [6.51, 0.14, 30.5], [-0.65, 4.27, 31.03], [3.12, 0.19, 29.88], [1.41, 1.62, 30.01], [2.02, 4.68, 52.41], [-1.4, 2.75, 52.75], [-1.18, 4.58, 51.74], [-3.04, 5.66, 51.63], [1.34, 3.12, 49.55], [4.54, 1.27, 49.64], [4.76, 3.1, 48.56], [2.87, 4.19, 48.53], [2.21, 4.57, 46.51], [-1.37, 2.73, 46.52], [-1.18, 4.57, 45.44], [-3.06, 5.66, 45.42], [1.36, 3.11, 43.41], [4.55, 1.27, 43.42], [4.74, 3.11, 42.33], [2.86, 4.2, 42.32], [2.21, 4.57, 40.3], [-1.37, 2.73, 40.31], [-1.18, 4.57, 39.23], [-3.06, 5.66, 39.21], [1.36, 3.11, 37.19], [4.55, 1.27, 37.21], [4.74, 3.11, 36.12], [2.86, 4.2, 36.11], [2.23, 4.63, 34.11], [-1.36, 2.76, 34.08], [-1.32, 4.66, 33.06], [-3.16, 5.72, 32.79], [1.17, 3.23, 31.48], [4.67, 1.2, 30.93], [4.77, 3.06, 29.88], [2.68, 3.82, 30.01]], "largest_force_eV_per_A": 0.01}, "notes_on_the_results": {"warnings": ["The slab of BAs carries a field, by which its levels are put 0.47 eV higher at the interface than in its middle. The values are less sure for that.", "Alone, the slab of BAs has states deep in its gap, as a face that isn't fully reconstructed does. Its bare levels, the dipole and the work may therefore be far from a real surface's.", "The slab of InN carries a field, by which its levels are put 0.18 eV lower at the interface than in its middle. The values are less sure for that.", "r²SCAN all but closes InN's gap, so its edges are less sure.", "In r²SCAN's narrower gaps the two crystals' bands overlap, so charge that passes between them may make the offsets too small."]}, "run_times": ["structure search with the learned potential PET-MAD and D3 (128 atoms): 297 s on 16 vCPUs (AMD EPYC).", "r²SCAN+rVV10 potentials and edges of a bulk crystal in our DFT code, 2 runs (2 to 4 atoms): 4 s each on 16 vCPUs (AMD EPYC).", "HSE06 band edges of a bulk crystal in our DFT code, 2 runs (2 to 4 atoms): 6 to 8 s each on 16 vCPUs (AMD EPYC, Intel Xeon).", "r²SCAN+rVV10 relaxation of a slab in our DFT code, 5 runs (64 to 128 atoms): 63 to 763 s each on 16 vCPUs (AMD EPYC, Intel Xeon).", "r²SCAN+rVV10 single point of a slab in our DFT code, 5 runs (64 to 128 atoms): 28 to 169 s each on 16 vCPUs (AMD EPYC)."]}